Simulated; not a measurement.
{"formula": "Ba2LaCu5S6", "space_group": "C2/m", "property": "Bader charges", "method": {"name": "r²SCAN, with Bader's analysis of the density", "program": "our DFT code", "known_error": "In our tests on over 100 crystals, our DFT code's and VASP's mean charges of an element differed by 0.01 e in the median, and by about 0.3 e at most, in perchlorates, where our DFT code's match a calculation with all the electrons."}, "notes": ["Sites are numbered by element in the order of the structure's list, and are given only where an element's atoms differ by 0.05 e or more.", "A Bader charge is not an oxidation state: in a salt it's usually smaller, and in an alloy it also counts how the atoms share the space.", "Our own script averages the atoms' charges, and gives any maximum of the density on a bond between two like atoms of a non-metal or metalloid to those atoms.", "The remaining notes are on the crystal's structure and ground state.", "r²SCAN puts Cu's and Ag's filled d levels too high, so such a compound's gap is typically 0.6 to 1.1 eV too narrow, and can close."], "structure": {"cell": {"a": 13.824, "b": 4.088, "c": 10.349, "beta": 91.73}, "sites": [["Ba", "4i", 0.2619, 0, 0.7644], ["La", "2a", 0, 0, 0], ["Cu", "2d", 0, 0.5, 0.5], ["Cu", "4i", 0.1121, 0, 0.4749], ["Cu", "4i", 0.4667, 0, 0.252], ["S", "4i", 0.0612, 0, 0.2641], ["S", "4i", 0.3498, 0, 0.4286], ["S", "4i", 0.3637, 0, 0.0679]], "relaxed_in": "r²SCAN", "starting_structure": "a guess, made by putting other elements into another crystal's structure, and relaxing or resizing it with learned potentials"}, "values": {"mean_charges_e": {"Ba": 1.47, "La": 1.84, "Cu": 0.41, "S": -1.14}, "charges_of_unlike_sites_e": {"Cu1": 0.35, "Cu2": 0.43, "Cu3": 0.43, "S1": -1.13, "S2": -1.02, "S3": -1.28}, "mean_basin_volumes_Å3": {"Ba": 25.8, "La": 20.2, "Cu": 13.4, "S": 25.6}}, "ground_state": {"method": "r²SCAN", "program": "our DFT code", "energy_above_hull_meV_per_atom": 5, "magnetic_order": "none"}, "run_times": {"this_property": ["Our DFT code, r²SCAN single point with Bader charges (14 atoms, 144 k-points): 12 s on 16 vCPUs (AMD EPYC)."]}}